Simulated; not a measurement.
{"formula": "Sr3O(CO4)", "space_group": "I4/mcm", "property": "infrared spectrum", "method": {"name": "r²SCAN, from the harmonic vibrations at Γ and the Born charges", "program": "dft", "known_error": "In our tests of r²SCAN on 200 measured infrared and Raman lines of 41 crystals, half of the frequencies were within 1.6% and nine in ten within 7%, soft ones worst, but no intensity was compared with a measurement."}, "notes": ["By symmetry, the optical modes are 3A1g + 2B1g + 4B2g + 6Eg, seen in Raman spectra alone; 5A2u + 8Eu, seen in infrared spectra alone; and 2A1u + 3A2g + 3B1u + B2u, seen in neither.", "Only a few kinds of bond are examined in naming a mode's motion, so it may also stretch others.", "The lines are at their harmonic, transverse frequencies, and a negative one is imaginary. Stability away from Γ wasn't calculated. Intensities are areas, averaged over directions and for a mole of the formula as it's written. A relative one has the largest as 100, and is null where symmetry forbids the line. Brackets give the direction of the field that is absorbed. Only the main shares of the kinetic energy are given.", "The remaining notes are on the crystal's structure and ground state.", "The gap in r²SCAN is typically 20 to 30% too narrow, by our tests."], "caution": "Some of these results are doubtful; see the notes after them.", "structure": {"cell": {"a": 6.816, "c": 10.023}, "sites": [["Sr", "4a", 0, 0, 0.25], ["Sr", "8h", 0.1814, 0.6814, 0], ["C", "4b", 0, 0.5, 0.25], ["O", "4c", 0, 0, 0], ["O", "16l", 0.1182, 0.6182, 0.3328]], "relaxed_in": "r²SCAN", "starting_structure": "a guess, made by putting other elements into a known structure and scaling its cell"}, "values": {"infrared_active_lines": 13, "strongest_line_cm-1": null, "as_calculated_for_the_unstable_structure": {"strongest_line_cm-1": 970, "its_intensity_km_per_mol": 2061, "total_intensity_km_per_mol": 6382, "highest_polar_longitudinal_frequency_cm-1": 1066, "lines": [{"frequency_cm-1": -22, "symmetry": "Eg", "relative_intensity": null, "raman_active": true, "kinetic_energy": "Sr 87%"}, {"frequency_cm-1": 90, "symmetry": "Eu (⊥ c)", "relative_intensity": 8, "raman_active": false, "kinetic_energy": "Sr 88%"}, {"frequency_cm-1": 122, "symmetry": "B1u", "relative_intensity": null, "raman_active": false, "kinetic_energy": "Sr 100%"}, {"frequency_cm-1": 125, "symmetry": "A2g", "relative_intensity": null, "raman_active": false, "kinetic_energy": "Sr 82%, O 18%"}, {"frequency_cm-1": 134, "symmetry": "Eg", "relative_intensity": null, "raman_active": true, "kinetic_energy": "Sr 62%, O 34%"}, {"frequency_cm-1": 139, "symmetry": "B1g", "relative_intensity": null, "raman_active": true, "kinetic_energy": "Sr 100%"}, {"frequency_cm-1": 143, "symmetry": "A1g", "relative_intensity": null, "raman_active": true, "kinetic_energy": "Sr 100%"}, {"frequency_cm-1": 156, "symmetry": "A2g", "relative_intensity": null, "raman_active": false, "kinetic_energy": "O 74%, Sr 26%", "motion": "turns CO₄ groups"}, {"frequency_cm-1": 159, "symmetry": "Eu (⊥ c)", "relative_intensity": 1, "raman_active": false, "kinetic_energy": "O 95%", "motion": "turns CO₄ groups"}, {"frequency_cm-1": 163, "symmetry": "B2u", "relative_intensity": null, "raman_active": false, "kinetic_energy": "O 100%", "motion": "turns CO₄ groups"}, {"frequency_cm-1": 173, "symmetry": "Eg", "relative_intensity": null, "raman_active": true, "kinetic_energy": "Sr 50%, O 46%"}, {"frequency_cm-1": 181, "symmetry": "Eu (⊥ c)", "relative_intensity": 46, "raman_active": false, "kinetic_energy": "Sr 52%, O 43%"}, {"frequency_cm-1": 183, "symmetry": "A2u (∥ c)", "relative_intensity": 5, "raman_active": false, "kinetic_energy": "Sr 80%, O 16%"}, {"frequency_cm-1": 191, "symmetry": "Eu (⊥ c)", "relative_intensity": 10, "raman_active": false, "kinetic_energy": "Sr 78%, O 18%"}, {"frequency_cm-1": 192, "symmetry": "B2g", "relative_intensity": null, "raman_active": true, "kinetic_energy": "Sr 89%"}, {"frequency_cm-1": 194, "symmetry": "A2u (∥ c)", "relative_intensity": 28, "raman_active": false, "kinetic_energy": "O 52%, Sr 42%", "motion": "shifts CO₄ groups"}, {"frequency_cm-1": 238, "symmetry": "B2g", "relative_intensity": null, "raman_active": true, "kinetic_energy": "O 79%", "motion": "shifts CO₄ groups"}, {"frequency_cm-1": 249, "symmetry": "Eg", "relative_intensity": null, "raman_active": true, "kinetic_energy": "O 91%", "motion": "turns CO₄ groups"}, {"frequency_cm-1": 258, "symmetry": "A2g", "relative_intensity": null, "raman_active": false, "kinetic_energy": "Sr 92%"}, {"frequency_cm-1": 309, "symmetry": "A2u (∥ c)", "relative_intensity": 18, "raman_active": false, "kinetic_energy": "O 96%"}, {"frequency_cm-1": 336, "symmetry": "Eu (⊥ c)", "relative_intensity": 26, "raman_active": false, "kinetic_energy": "O 96%"}, {"frequency_cm-1": 372, "symmetry": "A1u", "relative_intensity": null, "raman_active": false, "kinetic_energy": "O 100%"}, {"frequency_cm-1": 394, "symmetry": "Eu (⊥ c)", "relative_intensity": 2, "raman_active": false, "kinetic_energy": "O 100%"}, {"frequency_cm-1": 471, "symmetry": "B1g", "relative_intensity": null, "raman_active": true, "kinetic_energy": "O 100%", "motion": "bends CO₄ groups"}, {"frequency_cm-1": 491, "symmetry": "B1u", "relative_intensity": null, "raman_active": false, "kinetic_energy": "O 100%", "motion": "bends CO₄ groups"}, {"frequency_cm-1": 507, "symmetry": "A1u", "relative_intensity": null, "raman_active": false, "kinetic_energy": "O 100%", "motion": "bends CO₄ groups"}, {"frequency_cm-1": 531, "symmetry": "A1g", "relative_intensity": null, "raman_active": true, "kinetic_energy": "O 100%", "motion": "bends CO₄ groups"}, {"frequency_cm-1": 643, "symmetry": "Eg", "relative_intensity": null, "raman_active": true, "kinetic_energy": "O 99%", "motion": "bends CO₄ groups"}, {"frequency_cm-1": 672, "symmetry": "Eu (⊥ c)", "relative_intensity": 2, "raman_active": false, "kinetic_energy": "O 99%", "motion": "bends CO₄ groups"}, {"frequency_cm-1": 677, "symmetry": "A2u (∥ c)", "relative_intensity": 2, "raman_active": false, "kinetic_energy": "O 99%", "motion": "bends CO₄ groups"}, {"frequency_cm-1": 702, "symmetry": "B2g", "relative_intensity": null, "raman_active": true, "kinetic_energy": "O 99%", "motion": "bends CO₄ groups"}, {"frequency_cm-1": 883, "symmetry": "A1g", "relative_intensity": null, "raman_active": true, "kinetic_energy": "O 100%", "motion": "stretches C–O symmetrically"}, {"frequency_cm-1": 884, "symmetry": "B1u", "relative_intensity": null, "raman_active": false, "kinetic_energy": "O 100%", "motion": "stretches C–O symmetrically"}, {"frequency_cm-1": 970, "symmetry": "Eu (⊥ c)", "relative_intensity": 100, "raman_active": false, "kinetic_energy": "C 84%, O 16%", "motion": "stretches C–O antisymmetrically"}, {"frequency_cm-1": 973, "symmetry": "A2u (∥ c)", "relative_intensity": 62, "raman_active": false, "kinetic_energy": "C 86%", "motion": "stretches C–O antisymmetrically"}, {"frequency_cm-1": 990, "symmetry": "Eg", "relative_intensity": null, "raman_active": true, "kinetic_energy": "C 82%, O 17%", "motion": "stretches C–O antisymmetrically"}, {"frequency_cm-1": 992, "symmetry": "B2g", "relative_intensity": null, "raman_active": true, "kinetic_energy": "C 85%", "motion": "stretches C–O antisymmetrically"}]}}, "ground_state": {"method": "r²SCAN", "program": "dft", "energy_above_hull_meV_per_atom": 71, "magnetic_order": "none"}, "notes_on_the_results": {"notes": ["No line or strength counts as a value, since the structure is unstable.", "The Born charges, as means over directions and each element's atoms, are 2.51 for Sr, 2.64 for C and −2.04 for O. A line's dipole needn't follow from the mean Born charges, since their principal values run from −2.71 to −1.55 for O.", "An imaginary frequency means that in r²SCAN the crystal would distort along that vibration. Moving the atoms along the vibration at 22i cm⁻¹ would lower the space group to C2/c or C2/m, or further, depending on how its components are combined."]}, "run_times": {"this_property": ["r²SCAN DFPT Γ-point phonons, permittivity and Born charges with their ground state (18 atoms, 75 k-points, further k-points of its own for the field's response): 41 s on 16 vCPUs (Intel Xeon)."]}}